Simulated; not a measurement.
{"formula": "Rb2CmBr6", "space_group": "P-3m1", "property": "magnetic ordering temperature, exchange couplings and magnons", "method": {"name": "r²SCAN linear response, with a classical Monte Carlo", "program": "The DFT code and UppASD 6.0.2", "known_error": "Our tests had too few crystals with such spins to give its error, but a weak ferromagnet's temperature can be over ten times too high."}, "notes": ["These values belong to the calculated collinear order, which may well not be the real one, and another order would have others.", "The spins are turned slightly, with all the electrons free to relax, and the energy is mapped on E = −Σ J e·e over pairs of unit vectors, so a positive J favours parallel spins.", "The response is on a k-mesh of 384 points, with 102 empty bands and a smearing of 0.1 eV.", "The Curie–Weiss temperature is much rougher than an ordering temperature, and can have the wrong sign where couplings compete.", "The remaining notes are on the crystal's structure and ground state.", "Nearly all the compounds of Cm from which the hull is built are copies of like elements' compounds, so a missing competing phase is likelier than usual.", "A partly filled 5f shell has several states in r²SCAN, and a calculation can end in one that is up to 0.1 eV per atom above the lowest, with another gap and another ranking of the magnetic orders.", "The ground state's moments on curium are the spins alone, without the orbital moments that spin–orbit coupling brings. The real moments on curium, and their order, may be quite different, or they may vanish."], "caution": "Some of these results are doubtful; see the notes after them.", "structure": {"cell": {"a": 7.551, "c": 6.23}, "sites": [["Rb", "2d", "1/3", "2/3", 0.2487], ["Cm", "1a", 0, 0, 0], ["Br", "6i", 0.1755, 0.8245, 0.7458]], "relaxed_in": "r²SCAN+rVV10", "starting_structure": "a guess, made by putting other elements into a structure that a learned potential had relaxed, and scaling its cell"}, "values": {"curie_temperature_K": null}, "ground_state": {"method": "r²SCAN+rVV10", "program": "dft", "energy_above_hull_meV_per_atom": 111, "magnetic_order": "ferromagnetic"}, "notes_on_the_results": {"notes": ["Because of the f moments of Cm, none of the figures below is given as a value.", "An oxide or a halide without a gap is often a false metal, whose couplings can be far from the real crystal's.", "In this calculation it is a metal. Its spins are Cm 5.99 μB, with what they induce around them. The moment on Br (0.11 μB) counts as induced, and not as a spin. Spin–orbit coupling is left out, and the functional describes the f moments of Cm badly, so what follows may be far from the truth.", "The chief couplings in meV, each with the first atom's number of such neighbours: Cm–Cm +3.0 (2 at 6.23 Å), +9.0 (6 at 7.55 Å), +0.23 (12 at 9.79 Å).", "All of one atom's couplings add up to: Cm +61.5 meV. The model fades them out between 7 and 14 Å, and each sum is of the faded ones, though the chief couplings are given whole.", "In the model this order is stable against every small turn, so no spiral, canting or other order lies lower.", "In a classical Monte Carlo (UppASD) it orders at 171 K, against 238 K in mean field. The Curie–Weiss temperature is +238 K.", "Magnons, by UppASD's linear spin-wave theory without anisotropy: their band is 31 meV wide, and the stiffness D of ħω = Dq² is 154 meV Å², the geometric mean of three principal values that run from 53 to 260. That is an exchange stiffness A of 1.2 pJ/m. The higher magnons would be broadened by the electrons' spin flips.", "The remaining notes are on the crystal's structure and ground state.", "Another structure of this formula, one built by analogy with a form of Rb₂UBr₆, in space group P4/mnc, lies 6 meV per atom below the crystal.", "r²SCAN puts the filled 5f levels of curium too high and the empty ones too low, which can close a gap, and then makes its magnetic order unreliable. Such salts are usually insulators, so the real crystal may well have a gap.", "r²SCAN+rVV10 can choose the wrong magnetic order in a metal."]}, "run_times": {"this_property": ["r²SCAN single point (9 atoms, 60 k-points, spin-polarised, light settings): 25 s on 4 vCPUs (Intel Xeon).", "r²SCAN single point with exchange couplings (9 atoms, 384 k-points, spin-polarised): 5.9 min on 16 vCPUs (Intel Xeon).", "UppASD, classical Heisenberg Monte Carlo temperature scan with the model's ground state and spin waves (1 spin and 14 couplings per cell, supercells of some thousands of spins): 20 s on 16 vCPUs (AMD EPYC).", "Together these used 1.7 vCPU-hours."]}}